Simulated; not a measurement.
{"title": "Electromigration barriers: the Si antisite with a vacancy in Pd2Si", "crystal": {"formula": "Pd2Si", "structure": "Fe2P type", "space group": "P-62m (189)", "r²SCAN conventional cell's edges in Å, and its angles": [6.471, 6.471, 3.501, 90.0, 90.0, 120.0]}, "method": "Plane-wave PAW DFT in our DFT code, in a periodic cell of 144 sites, at the perfect crystal's lattice at 0 K, with no spin–orbit coupling or zero-point energy. The learned potential PET-MAD proposed the starting structures, and gives none of the values. Structures and vibrations are r²SCAN's, without spin, with 0.25 eV of Gaussian smearing and k-points about 0.24 Å⁻¹ apart. Energies are single points on an interpolated mesh that is three times as fine, extrapolated from 0.15 eV of smearing to none, each with a search for lower electronic and magnetic states at 0.28 Å⁻¹. PBEsol and RPBE take those structures, scaled to their own volumes of the crystal. The smooth cutoff's middle is 390 eV in r²SCAN and 360 eV in the others. Each energy is corrected to zero pressure, by r²SCAN's stress and bulk modulus. In our usual cell, of 108 sites, the defect came too near its own image, so the whole search was repeated in this wider one. Forms or routes that had seemed lower in a narrower cell were then tried in this one by DFT, where they fitted. The runs below include every cell's, and our tests of size began from the usual cells. The chemical potentials, and the isolated defects of its binding energy, come from a bulk cell of 108 sites. The vibrations of form 3, the saddle of hop 5, the saddle of hop 6 and the saddle of hop 8 were run separately, in 111 minutes on an H100, and aren't among its listed runs.", "lab_check": "This method missed its lab check. The main method differed from the measured values of 12 energies of vacancies' formation and migration by 12% on average; 5 elements' activation energies of self-diffusion by 3% on average; 5 elements' diffusion coefficients at high temperatures by a factor of 6.9 on average (all too low); 7 tracers' activation energies in compounds by 27% on average (5 too high); and 4 tracers' diffusion coefficients in compounds by a factor of 110 on average (all too low). Those are in Al, Co, Cu, Mo, MoSi2, Ni2Si, Ni3Al, NiAl, TiAl and W, and we found no firm value for Ru, Rh or Ir. Only the compounds' tracers were outside our limits. Compounds were taken as exactly stoichiometric, though a slight excess of one element can move their energies by more than these misses.", "our_tests": "In r²SCAN, in five or six crystals of high symmetry, cells of over twice the size moved 24 single defects' formation energies by 2% on average (0.13 eV at most), and 10 vacancies' barriers by 2% (0.08 eV). One of those cells' 9 searches for an interstitial missed its lowest form, by 0.2 eV. Denser k-points moved such energies by under 1% on average, and prefactors by up to threefold. A second search, on another potential, repeated 20 of 20 defects' barriers, and VASP's single points differed on 13 by under 1% on average (0.04 eV at most). A search can still miss a lower form or route. ", "about": "As this defect travels it carries 2 Pd atoms the other way and 1 Si atom with it. A migration barrier is the highest saddle of the lowest route found on which the defect advances without end, over the lowest form that has the same atoms, which needn't lie on that route. How much it carries depends on its number too, so the activation energy adds its formation energy, with atoms taken from or given to the bulk. That is an effective energy at 300 °C, with the chemical potentials that the bulk's single defects set at the exact composition. Rates are from classical harmonic transition-state theory, with the forms in equilibrium with each other, and are poor for barriers under about 0.15 eV. All methods use r²SCAN's vibrations of all the free atoms, in which any mode under 0.6 THz counts as that, but for a saddle's unstable one. Diffusion is that of a walk on the listed hops. A hop with no prefactor of its own takes that of r²SCAN's limiting one, and a form with no vibrations of its own takes the entropy of r²SCAN's lowest. The walk's count of parallel paths can be threefold off. The temperatures stand for a working chip, an accelerated test and the hottest step in making its wiring, at zero pressure. The current's force isn't calculated here. Lengths are in Å, volumes in Å³, charges in e and moments in μB. Directions have three indices. Bader charges are rough, and are left out where the program found their basins unstable. In r²SCAN the Si antisite with a vacancy rests at 0 K as 2 × Pd vacancy and Si interstitial, which is 0.48 eV lower, and its barrier counts from there.", "search": {"about": "The potential tried hops of near atoms of either element into an empty site, and of two in a chain where one alone fell back. The defect had to stay within about 5 Å across, with at most three further misplaced atoms or empty sites. It sought no saddle over 7 eV. r²SCAN screened the likely hops by single points, and refined the lowest routes by climbing-image elastic bands.", "on the potential": {"forms": 68, "elastic bands": 580}, "in r²SCAN": {"single points": 47, "relaxations": 14, "elastic bands": 11}}, "effective formation energy of its lowest form, eV": {"r²SCAN": 2.28, "PBEsol": 2.81, "RPBE": 2.07, "spread": "0.74 eV, or 31% of their mean size"}, "binding energy of form 1 against its parts far apart (2 × Pd vacancy and Si interstitial), in eV, positive if bound": {"r²SCAN": 0.13, "PBEsol": 0.2, "RPBE": 0.11}, "supercell": [[6.4714, -11.2088, 0.0], [-6.4714, -11.2088, 0.0], [0.0, 0.0, -14.0048]], "perfect crystal, in r²SCAN": {"Si": {"mean Bader charge": 0.78, "mean Bader volume": 10.83}, "Pd": {"mean Bader charge": -0.39, "mean Bader volume": 15.75}}, "forms, with energies over each method's lowest": [{"form": 1, "energy, eV": {"r²SCAN": 0.0, "PBEsol": 0.0, "RPBE": 0.0}, "in r²SCAN": {"parts": [{"part": "Pd vacancy", "site's multiplicity and symmetry": "3, m2m", "neighbours": {"Si": "2 at 2.33, 1 at 2.38, 1 at 2.42", "Pd": "2 at 2.59, 2 at 2.64, 2 at 2.67, 1 at 2.92, 1 at 2.95"}, "neighbours in the perfect cell": {"Si": "2 at 2.41, 2 at 2.45", "Pd": "2 at 2.82, 4 at 2.85, 2 at 2.97"}, "neighbours' mean Bader charges": {"Si": 0.82, "Pd": -0.4}}, {"part": "Pd vacancy", "site's multiplicity and symmetry": "3, m2m", "neighbours": {"Si": "2 at 2.34, 1 at 2.37, 1 at 2.43", "Pd": "2 at 2.57, 2 at 2.65, 2 at 2.69, 2 at 2.94"}, "neighbours in the perfect cell": {"Si": "2 at 2.41, 2 at 2.45", "Pd": "2 at 2.82, 4 at 2.85, 2 at 2.97"}, "neighbours' mean Bader charges": {"Si": 0.82, "Pd": -0.4}}, {"part": "Si interstitial", "neighbours": {"Pd": "1 at 2.36, 2 at 2.37, 1 at 2.58, 2 at 2.60", "Si": "1 at 2.67, 1 at 2.82"}, "Bader charge": 0.76, "Bader volume": 11.3}], "dumbbell": "Si and Si share Si's site, 2.82 Å apart along about ⟨001⟩.", "the parts' distances from each other": [7.12, 4.33, 4.32], "other atoms far off any site, with that distance": [["Si", 1.41]], "structure": {"elements, in order": "Si49Pd94", "positions": [[-0.0046, -7.4882, -10.5308], [3.2308, -9.3486, -10.5031], [-0.0047, -11.1712, -8.7682], [-0.0055, -7.4767, -7.0024], [3.2197, -9.3446, -7.0024], [-0.0043, -11.1713, -5.2364], [-0.0048, -7.4878, -3.4736], [3.231, -9.3486, -3.5021], [-0.0178, -11.2136, -1.7319], [0.0361, -7.4612, -0.0007], [3.2734, -9.3152, -0.0006], [-0.0175, -11.2128, -12.2732], [3.2554, -13.065, -10.4462], [0.0186, -3.7765, -10.5208], [-3.2154, -5.6261, -8.777], [3.2636, -13.0541, -7.0028], [0.01, -3.7564, -7.0022], [-3.2151, -5.6257, -5.228], [3.256, -13.0652, -3.5589], [0.0191, -3.7763, -3.4843], [-3.1938, -5.5244, -1.6694], [3.2666, -13.0597, 0.0004], [-0.0302, -3.7136, -0.0018], [-3.1939, -5.5245, -12.3353], [-3.2849, -13.072, -10.4502], [-0.0128, -14.9419, -9.9299], [3.1913, -5.6226, -8.7748], [-3.2795, -13.0543, -7.0026], [-0.0085, -14.9551, -7.0024], [3.1918, -5.6228, -5.2302], [-3.2847, -13.0717, -3.5549], [-0.0125, -14.9422, -4.0788], [3.2827, -5.6708, -1.6703], [-3.2579, -13.0766, 0.0001], [3.2818, -5.6709, -12.3348], [0.0022, -18.7027, -10.4526], [-3.249, -9.291, -10.572], [-0.005, -0.002, -8.7697], [0.0062, -18.7249, -7.0033], [-3.2363, -9.3141, -7.0026], [-0.0047, -0.002, -5.2357], [0.0024, -18.7028, -3.5522], [-3.2489, -9.2911, -3.4334], [-0.0071, -0.0174, -1.7344], [0.0039, -18.7617, 0.0002], [-3.2416, -9.2865, 0.0002], [-0.007, -0.018, -12.2708], [6.4854, -3.7793, -1.4124], [6.4846, -3.7793, 1.406], [4.7555, -11.1836, -10.5557], [-2.3775, -7.0484, -10.5883], [0.8821, -9.7327, -10.5588], [2.5296, -11.2154, -8.7856], [-1.2248, -8.9298, -8.7718], [1.8971, -7.7991, -8.769], [4.7516, -11.1657, -7.0025], [-2.4013, -7.0816, -7.0023], [0.8675, -9.7414, -7.0024], [2.5295, -11.215, -5.219], [-1.2247, -8.9295, -5.2326], [1.8973, -7.7995, -5.2356], [4.756, -11.1834, -3.4503], [-2.3781, -7.048, -3.4168], [0.882, -9.7329, -3.4453], [2.4984, -11.3628, -1.7163], [-1.207, -8.9429, -1.7252], [2.1426, -7.8566, -1.6172], [4.7588, -11.1866, 0.0002], [-2.3661, -7.0414, 0.0001], [0.883, -9.7636, -0.0009], [2.4979, -11.3621, -12.2888], [-1.2055, -8.9424, -12.2801], [2.1426, -7.8569, -12.3884], [1.5202, -5.6424, -10.615], [0.7948, -12.7613, -10.5074], [-2.3274, -4.1374, -10.4731], [-0.659, -5.6768, -8.7791], [2.0809, -14.5706, -8.7229], [-1.3327, -2.1573, -8.7417], [1.524, -5.5983, -7.0023], [0.8294, -12.7059, -7.0023], [-2.3245, -4.159, -7.0028], [-0.6588, -5.6772, -5.2257], [2.0825, -14.5702, -5.2825], [-1.3324, -2.1576, -5.2638], [1.5212, -5.6422, -3.3904], [0.7952, -12.7626, -3.4972], [-2.327, -4.1376, -3.5315], [-0.7311, -5.4069, -1.6079], [2.3172, -14.4825, -1.6913], [-1.3427, -2.2752, -1.6216], [1.5638, -5.605, -0.0005], [0.7162, -12.9152, 0.0], [-0.732, -5.4037, -12.3986], [2.3157, -14.4826, -12.3122], [-1.3427, -2.277, -12.3841], [1.4855, -16.7223, -10.5521], [0.7931, -1.528, -10.5379], [-2.299, -15.3755, -10.5195], [-0.712, -16.9446, -8.721], [1.9489, -3.4415, -8.8065], [-1.4065, -13.3174, -8.735], [1.5233, -16.8098, -7.0025], [0.8261, -1.5167, -7.0029], [-2.3811, -15.3345, -7.0024], [-0.7117, -16.9461, -5.2847], [1.9487, -3.4413, -5.1987], [-1.4068, -13.3172, -5.2707], [1.4851, -16.7218, -3.4528], [0.7934, -1.5277, -3.4672], [-2.298, -15.375, -3.4862], [-0.7544, -17.2197, -1.6719], [2.1012, -3.3872, -1.7166], [-1.5354, -13.2503, -1.7818], [1.4412, -16.6152, -0.0001], [0.8445, -1.5041, -0.0006], [-2.1377, -15.3672, 0.0], [-0.7547, -17.2191, -12.3324], [2.1007, -3.3869, -12.2891], [-1.5346, -13.2505, -12.2221], [-1.7257, -11.1167, -10.4815], [4.0502, -7.1232, -10.4762], [-5.6102, -9.7286, -10.554], [-3.9523, -11.2793, -8.7645], [5.2627, -8.9899, -8.7529], [-4.4849, -7.7984, -8.8095], [-1.722, -11.1329, -7.0023], [4.0389, -7.1205, -7.0029], [-5.5745, -9.7395, -7.0028], [-3.9522, -11.2797, -5.2408], [5.2634, -8.9892, -5.2529], [-4.4842, -7.799, -5.1956], [-1.7252, -11.1171, -3.5236], [4.0506, -7.1229, -3.529], [-5.6102, -9.7287, -3.4513], [-3.9244, -11.2752, -1.7694], [5.1531, -8.9389, -1.6317], [-4.5506, -7.7226, -1.7021], [-1.7336, -11.1217, 0.0002], [-5.5733, -9.7613, 0.0001], [-3.9245, -11.2761, -12.2358], [5.1526, -8.9382, -12.3734], [-4.5504, -7.7228, -12.3028]]}}}, {"form": 2, "energy, eV": {"r²SCAN": 0.03, "PBEsol": 0.04, "RPBE": 0.04}, "in r²SCAN": {"parts": [{"part": "Pd vacancy", "site's multiplicity and symmetry": "3, m2m"}, {"part": "Pd vacancy", "site's multiplicity and symmetry": "3, m2m"}, {"part": "Si interstitial", "neighbours": {"Pd": "2 at 2.35, 1 at 2.39, 2 at 2.78, 2 at 2.80, 2 at 2.88", "Si": "2 at 2.77"}}], "the parts' distances from each other": [3.5, 4.39, 4.39], "other atoms far off any site, with that distance": [["Si", 1.03], ["Si", 1.02]], "its vibrations' entropy over form 1's, with thermal expansion, in k": 0.3, "its share of these defects at 300 °C": 0.26}}, {"form": 3, "energy, eV": {"r²SCAN": 0.11, "PBEsol": 0.08, "RPBE": 0.12}, "in r²SCAN": {"parts": [{"part": "Pd vacancy", "site's multiplicity and symmetry": "3, m2m"}, {"part": "Pd vacancy", "site's multiplicity and symmetry": "3, m2m"}, {"part": "Si interstitial", "neighbours": {"Pd": "1 at 2.38, 1 at 2.46, 1 at 2.55, 1 at 2.60, 1 at 2.66, 1 at 2.87, 1 at 3.00", "Si": "1 at 2.61, 1 at 2.75"}}], "dumbbell": "Si and Si share Si's site, 2.75 Å apart along about ⟨001⟩.", "the parts' distances from each other": [5.3, 1.74, 4.46], "other atoms far off any site, with that distance": [["Si", 1.1], ["Si", 0.73]], "its vibrations' entropy over form 1's, with thermal expansion, in k": 1.4, "its share of these defects at 300 °C": 0.33}}, {"form": 4, "energy, eV": {"r²SCAN": 0.14, "PBEsol": 0.13, "RPBE": 0.16}, "in r²SCAN": {"parts": [{"part": "Pd vacancy", "site's multiplicity and symmetry": "3, m2m"}, {"part": "Pd vacancy", "site's multiplicity and symmetry": "3, m2m"}, {"part": "Si interstitial", "neighbours": {"Pd": "1 at 2.39, 2 at 2.58, 1 at 2.82, 1 at 2.83, 1 at 2.88, 1 at 2.89", "Si": "2 at 2.57"}}], "the parts' distances from each other": [3.45, 1.96, 1.91], "other atoms far off any site, with that distance": [["Si", 0.82], ["Si", 0.81]]}}, {"form": 5, "energy, eV": {"r²SCAN": 0.3, "PBEsol": 0.32, "RPBE": 0.3}, "in r²SCAN": {"parts": [{"part": "Pd vacancy", "site's multiplicity and symmetry": "3, m2m"}, {"part": "Pd vacancy", "site's multiplicity and symmetry": "3, m2m"}, {"part": "Si interstitial", "neighbours": {"Pd": "3 at 2.35, 1 at 2.57, 2 at 2.60", "Si": "1 at 2.67, 1 at 2.69"}}], "dumbbell": "Si and Si share Si's site, 2.70 Å apart along about ⟨001⟩.", "the parts' distances from each other": [4.17, 5.44, 6.38], "other atoms far off any site, with that distance": [["Si", 1.33]]}}, {"form": 6, "energy, eV": {"r²SCAN": 0.33, "PBEsol": 0.3, "RPBE": 0.32}, "in r²SCAN": {"parts": [{"part": "Pd vacancy", "site's multiplicity and symmetry": "3, m2m"}, {"part": "Pd vacancy", "site's multiplicity and symmetry": "3, m2m"}, {"part": "Si interstitial", "neighbours": {"Pd": "1 at 2.38, 1 at 2.43, 1 at 2.50, 1 at 2.59, 1 at 2.73, 1 at 2.80, 1 at 2.99", "Si": "1 at 2.60, 1 at 2.78"}}], "dumbbell": "Si and Si share Si's site, 2.78 Å apart along about ⟨001⟩.", "the parts' distances from each other": [2.85, 4.17, 1.72], "other atoms far off any site, with that distance": [["Si", 1.13], ["Si", 0.72]]}}, {"form": 7, "energy, eV": {"r²SCAN": 0.35, "PBEsol": 0.4, "RPBE": 0.33}, "in r²SCAN": {"parts": [{"part": "Pd vacancy", "site's multiplicity and symmetry": "3, m2m"}, {"part": "Pd vacancy", "site's multiplicity and symmetry": "3, m2m"}, {"part": "Si interstitial", "neighbours": {"Pd": "2 at 2.34, 1 at 2.36, 1 at 2.57, 1 at 2.58", "Si": "1 at 2.71, 1 at 2.87"}}], "dumbbell": "Si and Si share Si's site, 2.87 Å apart along about ⟨001⟩.", "the parts' distances from each other": [4.17, 2.83, 4.32], "other atoms far off any site, with that distance": [["Si", 1.43], ["Si", 0.65], ["Si", 0.63]]}}, {"form": 8, "energy, eV": {"r²SCAN": 0.35, "PBEsol": 0.33, "RPBE": 0.35}, "in r²SCAN": {"parts": [{"part": "Pd vacancy", "site's multiplicity and symmetry": "3, m2m"}, {"part": "Pd vacancy", "site's multiplicity and symmetry": "3, m2m"}, {"part": "Si interstitial", "neighbours": {"Pd": "1 at 2.37, 1 at 2.38, 1 at 2.46, 1 at 2.51, 1 at 2.81, 1 at 2.90, 1 at 2.99", "Si": "1 at 2.59, 1 at 2.94"}}], "dumbbell": "Si and Si share Si's site, 2.94 Å apart along about ⟨001⟩.", "the parts' distances from each other": [3.5, 3.69, 1.81], "other atoms far off any site, with that distance": [["Si", 1.47]]}}, {"form": 9, "energy, eV": {"r²SCAN": 0.36, "PBEsol": 0.34, "RPBE": 0.36}, "in r²SCAN": {"parts": [{"part": "Pd vacancy", "site's multiplicity and symmetry": "3, m2m"}, {"part": "Pd vacancy", "site's multiplicity and symmetry": "3, m2m"}, {"part": "Si interstitial", "neighbours": {"Pd": "1 at 2.39, 1 at 2.41, 1 at 2.46, 1 at 2.51, 1 at 2.73, 1 at 2.86", "Si": "1 at 2.47, 1 at 2.69"}}], "dumbbell": "Si and Si share Si's site, 2.69 Å apart along about ⟨001⟩.", "the parts' distances from each other": [2.85, 1.76, 3.1], "other atoms far off any site, with that distance": [["Si", 1.2]]}}, {"form": 10, "energy, eV": {"r²SCAN": 0.41, "PBEsol": 0.4, "RPBE": 0.41}, "in r²SCAN": {"parts": [{"part": "Pd vacancy", "site's multiplicity and symmetry": "3, m2m"}, {"part": "Pd vacancy", "site's multiplicity and symmetry": "3, m2m"}, {"part": "Si interstitial", "neighbours": {"Pd": "1 at 2.38, 1 at 2.39, 1 at 2.48, 1 at 2.49, 1 at 2.81, 1 at 2.90", "Si": "1 at 2.46, 1 at 2.70"}}], "dumbbell": "Si and Si share Si's site, 2.71 Å apart along about ⟨001⟩.", "the parts' distances from each other": [2.82, 3.14, 1.78], "other atoms far off any site, with that distance": [["Si", 1.25]]}}, {"form": 11, "energy, eV": {"r²SCAN": 0.48, "PBEsol": 0.34, "RPBE": 0.42}, "in r²SCAN": {"parts": [{"part": "Pd vacancy", "site's multiplicity and symmetry": "3, m2m"}, {"part": "Si on Pd's site", "site's multiplicity and symmetry": "3, m2m"}], "the parts' distances from each other, from an antisite's lattice site": [3.5]}}, {"form": 12, "energy, eV": {"r²SCAN": 0.69, "PBEsol": 0.54, "RPBE": 0.64}, "in r²SCAN": {"parts": [{"part": "Pd vacancy", "site's multiplicity and symmetry": "3, m2m"}, {"part": "Si on Pd's site", "site's multiplicity and symmetry": "3, m2m"}], "the parts' distances from each other, from an antisite's lattice site": [2.85]}}, {"form": 13, "energy, eV": {"r²SCAN": 0.86, "PBEsol": 0.62, "RPBE": 0.77}, "in r²SCAN": {"parts": [{"part": "Pd vacancy", "site's multiplicity and symmetry": "3, m2m"}, {"part": "Si on Pd's site", "site's multiplicity and symmetry": "3, m2m"}], "the parts' distances from each other, from an antisite's lattice site": [2.82]}}], "hops, with energies likewise": [{"hop": 1, "from form": 5, "to form": 7, "moves": ["Si goes 1.05 Å, from Si's site to off the sites"], "saddle, eV": {"r²SCAN": 0.35, "PBEsol": 0.4, "RPBE": 0.33}}, {"hop": 2, "from form": 11, "to form": 8, "moves": ["Si goes 1.87 Å, from Pd's site to off the sites", "Si goes 1.55 Å, from Si's site to off the sites"], "saddle, eV": {"r²SCAN": 0.69, "PBEsol": 0.6, "RPBE": 0.64}}, {"hop": 3, "from form": 12, "to form": 9, "moves": ["Si goes 1.32 Å along about ⟨22-1⟩, from Pd's site to off the sites"], "saddle, eV": {"r²SCAN": 0.72, "PBEsol": 0.59, "RPBE": 0.67}}, {"hop": 4, "from form": 12, "to form": 6, "moves": ["Si goes 2.28 Å, from Pd's site to off the sites", "Si goes 1.15 Å, from Si's site to off the sites"], "saddle, eV": {"r²SCAN": 0.8, "PBEsol": 0.63, "RPBE": 0.74}}, {"hop": 5, "from form": 10, "to form": 13, "moves": ["Si goes 1.8 Å, from off the sites to Pd's site", "Si goes 1.16 Å along about ⟨001⟩, from off the sites to Si's site"], "saddle, eV": {"r²SCAN": 0.96, "PBEsol": 0.74, "RPBE": 0.87}, "r²SCAN Vineyard prefactor from form 1, THz": 26000.0}, {"hop": 6, "from form": 9, "to form": 4, "moves": ["Pd goes 2.45 Å, from Pd's site to Pd's site"], "saddle, eV": {"r²SCAN": 0.95, "PBEsol": 0.98, "RPBE": 0.88}, "r²SCAN Vineyard prefactor from form 1, THz": 8.9}, {"hop": 7, "from form": 6, "to form": 5, "moves": ["Pd goes 2.5 Å, from Pd's site to Pd's site"], "saddle, eV": {"r²SCAN": 1.01, "PBEsol": 1.09, "RPBE": 0.94}, "r²SCAN Vineyard prefactor from form 1, THz": 1.8}, {"hop": 8, "from form": 4, "to form": 4, "moves": ["Pd goes 3.92 Å along about ⟨2-10⟩, from Pd's site to Pd's site", "Si swings aside and back"], "saddle, eV": {"r²SCAN": 1.01, "PBEsol": 0.89, "RPBE": 0.9}, "r²SCAN Vineyard prefactor from form 1, THz": 41.0}, {"hop": 9, "from form": 10, "to form": 4, "moves": ["Pd goes 2.66 Å, from Pd's site to Pd's site"], "saddle, eV": {"r²SCAN": 1.04, "PBEsol": 1.17, "RPBE": 0.97}, "r²SCAN Vineyard prefactor from form 1, THz": 0.45}], "directions": {"in the basal plane": {"the hops in one period of r²SCAN's route, each in some orientation and sense": [9, 8, 9, 5, 5, 9, 8, 9, 5, 5], "limiting hop": {"r²SCAN": 9, "PBEsol": 9, "RPBE": 9}, "migration barrier, eV": {"r²SCAN": 1.04, "PBEsol": 1.17, "RPBE": 0.97, "spread": "0.20 eV, or 19% of their mean size"}, "form 1 isn't on this route, whose barrier from its own lowest form is, in eV": {"r²SCAN": 0.9, "PBEsol": 1.04, "RPBE": 0.81}, "each method's limiting saddle over the plain Si antisite with a vacancy, eV": {"r²SCAN": 0.55, "PBEsol": 0.84, "RPBE": 0.55}, "activation energy, with its formation, eV": {"r²SCAN": 3.32, "PBEsol": 3.98, "RPBE": 3.04, "spread": "0.94 eV, or 27% of their mean size"}, "r²SCAN migration volume": 6.8, "rates": {"r²SCAN unstable mode, i THz": 2.1, "r²SCAN Vineyard prefactor from form 1, in the fixed cell, THz": 0.45, "prefactor with thermal expansion, as used, THz": 36.0, "log10 of the passages over one such saddle each way, per second, over the number of defects in the lowest form": {"100 °C": {"r²SCAN": -0.5, "PBEsol": -2.3, "RPBE": 0.5, "spread": 2.8}, "300 °C": {"r²SCAN": 4.4, "PBEsol": 3.3, "RPBE": 5.0, "spread": 1.7}, "400 °C": {"r²SCAN": 5.8, "PBEsol": 4.8, "RPBE": 6.3, "spread": 1.5}}}, "log10 of the defect's own diffusion coefficient at 300 °C, in cm²/s": {"r²SCAN": -11.5, "PBEsol": -12.7, "RPBE": -10.8}, "limiting saddle, in r²SCAN": {"moving atoms": [{"element": "Pd", "off the straight line": 0.23, "neighbours": {"Si": "1 at 2.27, 1 at 2.36, 1 at 2.39", "Pd": "1 at 2.77, 1 at 2.81, 1 at 2.84"}, "Bader charge": -0.62, "Bader volume": 19.2}], "structure": {"elements, in order": "Si49Pd94", "positions": [[-0.0243, -7.4346, -10.5446], [3.2305, -9.2792, -11.3546], [-0.112, -11.2153, -8.7784], [-0.0197, -7.4945, -7.05], [3.2294, -9.3569, -5.7431], [0.0334, -11.2417, -5.2984], [-0.03, -7.4746, -3.4429], [3.2381, -9.3345, -3.0815], [-0.0363, -11.2229, -1.7416], [-0.0324, -7.4869, -0.0248], [3.2323, -9.3406, -0.108], [0.0441, -11.2327, -12.1884], [3.2289, -13.0832, -10.4608], [0.0193, -3.7606, -10.4561], [-3.2405, -5.6406, -8.7554], [3.2517, -13.1258, -7.051], [0.0208, -3.7498, -7.0192], [-3.2204, -5.6084, -5.2691], [3.2397, -13.1221, -3.4465], [0.0047, -3.7207, -3.5032], [-3.2269, -5.6086, -1.7523], [3.2418, -13.1148, -0.0233], [0.0046, -3.7265, -0.021], [-3.2259, -5.5814, -12.2495], [-3.2772, -13.0878, -10.5206], [-0.0264, -14.9711, -10.4972], [3.2675, -5.6126, -8.7433], [-3.2524, -13.0704, -7.0088], [-0.0094, -14.9309, -7.0712], [3.1928, -5.5788, -5.2632], [-3.2334, -13.0692, -3.5255], [-0.0182, -14.9502, -3.5274], [3.248, -5.5695, -1.7537], [-3.2406, -13.074, 0.0466], [-0.0286, -14.9419, 0.0264], [3.1889, -5.6018, -12.2316], [0.029, -18.6534, -10.5687], [-3.2208, -9.3542, -10.5703], [-0.0148, 0.0255, -8.7508], [0.0436, -18.6404, -6.9646], [-3.2427, -9.3576, -6.9038], [-0.0026, -0.0018, -5.2671], [0.0313, -18.642, -3.4298], [-3.2059, -9.3627, -3.5011], [0.0197, -0.0236, -1.7559], [0.0291, -18.6454, -0.0344], [-3.2319, -9.3578, -0.0115], [-0.0273, -0.0135, -12.2347], [3.2268, -9.1086, -8.3036], [4.6562, -11.0678, -10.4442], [-2.4411, -7.1216, -10.5309], [1.9012, -10.3066, -9.6999], [-0.9661, -8.9341, -8.9007], [4.5859, -11.0022, -7.0894], [-2.4202, -7.1559, -7.0138], [1.0794, -9.6949, -7.088], [2.5245, -11.541, -5.272], [-1.1277, -8.9836, -5.289], [1.7075, -7.6477, -5.2513], [4.7332, -11.1391, -3.5162], [-2.4055, -7.1245, -3.5215], [0.9314, -9.7585, -3.5157], [2.5281, -11.323, -1.7437], [-1.2535, -9.0273, -1.7478], [1.8784, -7.754, -1.7361], [4.745, -11.1669, -0.0042], [-2.3966, -7.1228, 0.04], [0.9094, -9.7584, 0.0279], [2.5188, -11.42, -12.2379], [-1.0765, -8.9887, -12.14], [1.7293, -7.6928, -12.2227], [1.5476, -5.6207, -10.4045], [0.8061, -12.7431, -10.4345], [-2.3168, -4.1502, -10.4758], [-0.6954, -5.7897, -8.7572], [2.0713, -14.5769, -8.7553], [-1.3997, -2.093, -8.7373], [1.5367, -5.6058, -7.0926], [0.8373, -12.6884, -7.1307], [-2.3096, -4.1726, -7.0159], [-0.6637, -5.6934, -5.278], [2.0251, -14.5476, -5.2817], [-1.3693, -2.1057, -5.3002], [1.5114, -5.5452, -3.4592], [0.7965, -12.7325, -3.467], [-2.3295, -4.1488, -3.5323], [-0.7149, -5.6921, -1.7471], [2.0469, -14.5802, -1.7553], [-1.2815, -2.1916, -1.7668], [1.514, -5.5596, -0.0394], [0.8127, -12.7283, -0.0173], [-2.3345, -4.1447, 0.0003], [-0.6655, -5.6195, -12.2357], [2.0568, -14.5512, -12.24], [-1.3726, -2.1358, -12.2246], [1.5236, -16.7732, -10.5111], [0.7921, -1.4956, -10.4794], [-2.3839, -15.3425, -10.5023], [-0.7108, -16.8865, -8.7532], [1.969, -3.3735, -8.7497], [-1.4062, -13.3749, -8.7438], [1.525, -16.7592, -6.9996], [0.8055, -1.489, -7.0216], [-2.3696, -15.3455, -6.9995], [-0.7172, -16.878, -5.2615], [1.9579, -3.388, -5.2756], [-1.2855, -13.3988, -5.297], [1.534, -16.7594, -3.5168], [0.8229, -1.4867, -3.5254], [-2.3746, -15.3275, -3.5338], [-0.7048, -16.7865, -1.7591], [2.0227, -3.3281, -1.7522], [-1.3727, -13.3831, -1.7311], [1.5247, -16.7548, 0.006], [0.814, -1.4979, 0.0161], [-2.3905, -15.3426, 0.0349], [-0.7102, -16.8409, -12.2437], [1.9192, -3.4145, -12.2252], [-1.2949, -13.4206, -12.2446], [-1.7346, -11.1947, -10.535], [4.0156, -7.1603, -10.4942], [-5.5594, -9.7652, -10.5286], [-3.9145, -11.242, -8.758], [5.5032, -8.8118, -8.7561], [-4.5878, -7.7857, -8.7515], [-1.7079, -11.1468, -7.0054], [3.9958, -7.1964, -6.9975], [-5.5587, -9.775, -6.9876], [-3.9178, -11.3012, -5.2589], [5.47, -8.8693, -5.2149], [-4.5649, -7.7767, -5.2434], [-1.688, -11.1901, -3.5458], [4.0407, -7.122, -3.5148], [-5.5372, -9.7582, -3.46], [-3.8817, -11.3115, -1.7418], [5.304, -8.9522, -1.743], [-4.553, -7.7487, -1.7407], [-1.6966, -11.172, 0.0682], [4.053, -7.1052, 0.0137], [-5.5661, -9.7614, -0.0293], [-3.9473, -11.2964, -12.2583], [5.3894, -8.9166, -12.2805], [-4.5706, -7.7794, -12.2817]]}}}, "along c": {"the hops in one period of r²SCAN's route, each in some orientation and sense": [7, 1, 1, 7, 4, 3, 6, 6, 3, 4], "limiting hop": {"r²SCAN": 7, "PBEsol": 7, "RPBE": 7}, "migration barrier, eV": {"r²SCAN": 1.01, "PBEsol": 1.09, "RPBE": 0.94, "spread": "0.15 eV, or 15% of their mean size"}, "form 1 isn't on this route, whose barrier from its own lowest form is, in eV": {"r²SCAN": 0.87, "PBEsol": 0.96, "RPBE": 0.78}, "each method's limiting saddle over the plain Si antisite with a vacancy, eV": {"r²SCAN": 0.53, "PBEsol": 0.75, "RPBE": 0.51}, "activation energy, with its formation, eV": {"r²SCAN": 3.29, "PBEsol": 3.9, "RPBE": 3.01, "spread": "0.89 eV, or 26% of their mean size"}, "r²SCAN migration volume": 4.5, "rates": {"r²SCAN unstable mode, i THz": 1.9, "r²SCAN Vineyard prefactor from form 1, in the fixed cell, THz": 1.8, "prefactor with thermal expansion, as used, THz": 32.0, "log10 of the passages over one such saddle each way, per second, over the number of defects in the lowest form": {"100 °C": {"r²SCAN": -0.2, "PBEsol": -1.2, "RPBE": 0.9, "spread": 2.1}, "300 °C": {"r²SCAN": 4.6, "PBEsol": 3.9, "RPBE": 5.3, "spread": 1.4}, "400 °C": {"r²SCAN": 5.9, "PBEsol": 5.3, "RPBE": 6.5, "spread": 1.2}}}, "log10 of the defect's own diffusion coefficient at 300 °C, in cm²/s": {"r²SCAN": -11.1, "PBEsol": -11.8, "RPBE": -10.4}, "limiting saddle, in r²SCAN": {"moving atoms": [{"element": "Pd", "off the straight line": 0.22, "neighbours": {"Si": "2 at 2.36, 1 at 2.38", "Pd": "1 at 2.80, 1 at 2.82, 1 at 2.85, 1 at 2.91"}, "Bader charge": -0.55, "Bader volume": 18.4}], "structure": {"elements, in order": "Si49Pd94", "positions": [[-0.0018, -7.4848, -10.5158], [3.2065, -9.3736, -10.5327], [-0.0093, -11.186, -8.7511], [0.0007, -7.4888, -6.9899], [3.2296, -9.3529, -7.0259], [0.003, -11.2129, -5.2145], [-0.0095, -7.4279, -3.4875], [3.2135, -9.3799, -3.5447], [0.0342, -11.2979, -1.8253], [0.0066, -7.4905, -0.058], [3.2164, -9.3966, -0.0296], [-0.0295, -11.1796, -12.2915], [3.2562, -13.0435, -10.4591], [0.0163, -3.7557, -10.5404], [-3.2231, -5.6175, -8.754], [3.2464, -13.0482, -7.0116], [-0.0067, -3.7548, -7.0719], [-3.1843, -5.4961, -5.1834], [3.4098, -13.0684, -3.5829], [-0.0466, -3.7011, -3.4864], [-3.2552, -5.5434, -1.8078], [3.2235, -13.0369, -0.0843], [-0.0425, -3.7469, -0.0345], [-3.1877, -5.5788, -12.2856], [-3.2811, -13.0613, -10.4638], [-0.0116, -14.9503, -9.8821], [3.2099, -5.6286, -8.7599], [-3.2867, -13.0679, -7.0231], [-0.0192, -14.9365, -6.9574], [3.1961, -5.6187, -5.2502], [-3.2342, -13.0897, -3.552], [3.2519, -5.6325, -1.763], [-3.2554, -13.0711, -0.0536], [-0.0017, -14.9572, 1.5076], [3.1878, -5.6519, -12.2831], [0.0156, -18.729, -10.451], [-3.233, -9.3, -10.5338], [-0.0044, 0.0044, -8.7595], [0.0257, -18.7076, -6.993], [-3.2032, -9.2861, -6.9438], [0.0435, -0.0067, -5.268], [0.0182, -18.7152, -3.5875], [-3.2161, -9.286, -3.499], [0.0314, 0.0144, -1.7634], [0.0113, -18.7489, 0.002], [-3.2172, -9.2827, -0.0736], [0.0067, -0.0204, -12.2775], [6.4832, -3.8465, -1.058], [6.4874, -3.6948, -4.1269], [4.7557, -11.1722, -10.5304], [-2.3812, -7.072, -10.532], [0.8585, -9.7576, -10.5203], [2.5257, -11.2408, -8.7621], [-1.2253, -8.9291, -8.7259], [1.8832, -7.8115, -8.7439], [4.753, -11.195, -6.9623], [-2.371, -7.0322, -6.935], [0.8836, -9.7698, -6.9744], [2.506, -11.3179, -5.1643], [-1.2208, -8.9436, -5.2358], [1.8539, -7.7816, -5.2425], [4.816, -11.148, -3.5291], [-2.3879, -7.024, -3.5056], [0.8666, -9.7681, -3.4948], [2.5121, -11.3749, -1.836], [-1.2289, -8.9442, -1.795], [1.8969, -7.8054, -1.7829], [4.7683, -11.1964, -0.0446], [-2.3657, -7.0379, -0.0747], [0.8737, -9.7879, -0.0736], [2.5074, -11.2813, -12.2929], [-1.2113, -8.9362, -12.3045], [1.8488, -7.7978, -12.2871], [1.5216, -5.6011, -10.521], [0.7789, -12.7616, -10.5299], [-2.3168, -4.1434, -10.4746], [-0.6776, -5.669, -8.7499], [2.0829, -14.5481, -8.7452], [-1.3448, -2.1428, -8.7566], [1.5018, -5.5929, -6.9919], [0.8238, -12.723, -6.9783], [-2.3531, -4.1161, -7.0216], [-0.7307, -5.3789, -5.1278], [2.2262, -14.4704, -5.1662], [-1.2573, -2.2748, -5.1668], [1.5305, -5.5617, -3.4781], [1.4564, -13.9284, -2.5321], [-0.7719, -5.3639, -1.9017], [-1.3366, -2.2272, -1.8847], [1.4918, -5.5829, -0.0715], [0.7648, -12.8683, -0.0096], [-2.4351, -4.0942, -0.119], [-0.6857, -5.5981, -12.302], [2.2595, -14.4442, -12.2499], [-1.3267, -2.2025, -12.2907], [1.4915, -16.728, -10.5397], [0.8092, -1.5186, -10.5218], [-2.2916, -15.3597, -10.5334], [-0.7052, -16.9817, -8.7306], [1.9853, -3.4189, -8.7745], [-1.4086, -13.3181, -8.7348], [1.531, -16.7375, -6.9696], [0.8055, -1.5118, -7.0221], [-2.3594, -15.3508, -6.9999], [-0.6965, -16.9671, -5.2664], [1.9871, -3.3873, -5.2543], [-1.3485, -13.3166, -5.2524], [1.5354, -16.677, -3.4956], [0.8628, -1.4955, -3.4914], [-2.2761, -15.3745, -3.5262], [-0.6938, -17.1765, -1.7781], [2.1355, -3.3596, -1.7495], [-1.4211, -13.301, -1.8166], [1.4642, -16.6784, 0.0165], [0.8135, -1.5268, -0.0365], [-2.1901, -15.3708, 0.0073], [-0.7194, -17.1805, -12.2416], [2.0423, -3.4071, -12.2961], [-1.5678, -13.2256, -12.256], [-1.7165, -11.1093, -10.4865], [4.0103, -7.1545, -10.482], [-5.5691, -9.7486, -10.5205], [-3.9304, -11.2967, -8.7641], [5.2781, -8.9847, -8.7393], [-4.4867, -7.7715, -8.7534], [-1.7179, -11.1464, -6.9982], [4.0334, -7.1229, -6.9999], [-5.547, -9.736, -7.0102], [-3.9162, -11.3134, -5.2734], [5.2707, -8.9804, -5.2861], [-4.5154, -7.7474, -5.2388], [-1.7124, -11.1553, -3.5251], [4.0291, -7.1501, -3.5479], [-5.5485, -9.7333, -3.5213], [-3.9121, -11.2719, -1.7655], [5.2697, -8.9747, -1.7607], [-4.5737, -7.7169, -1.7581], [-1.7075, -11.1255, -0.0569], [3.9936, -7.1628, -0.0109], [-5.5532, -9.7519, -0.0031], [-3.9122, -11.3003, -12.267], [5.2531, -8.9899, -12.2665], [-4.4966, -7.7611, -12.2882]]}}}}, "in a cell of 108 sites, which isn't used": {"effective formation energy, eV": {"r²SCAN": 2.42, "PBEsol": 2.91, "RPBE": 2.2}, "migration barrier, eV": {"in the basal plane": {"r²SCAN": 0.9, "PBEsol": 1.07, "RPBE": 0.82}, "along c": {"r²SCAN": 1.28, "PBEsol": 1.22, "RPBE": 1.13}}}, "for reference, copper's vacancy, calculated alike": {"migration barrier, eV": {"r²SCAN": 0.81, "PBEsol": 0.82, "RPBE": 0.69}, "activation energy, with its formation, eV": {"r²SCAN": 1.96, "PBEsol": 2.07, "RPBE": 1.68}}, "doubts": ["Some of these results are doubtful; see the notes after them."], "notes_on_the_results": {"doubts": ["The potential's search left paths untried or unsettled that might be lower.", "Its lowest form, or one on its route, disturbs atoms half a cell apart, and so feels its own image. A larger cell could change its energies by more than in our tests. ", "From r²SCAN with 108 sites to r²SCAN with the 144 that are used, its barrier along c goes from 1.28 to 1.01 eV. That may come from the cell, or from a form or route that one search missed.", "The crystal distorts easily: one vacancy or antisite can shift half of the bulk cell's atoms by about 0.08 Å or more, so its defects' energies and entropies may depend on the cell more than most crystals' do.", "The perfect crystal is close to unstable: its cell's softest vibration, of 0.4 THz, goes to 0.8i THz when its lengths grow by 1%. So its harmonic entropies and prefactors, and the numbers of defects and rates that rest on them, may be off tenfold or more."]}, "run_times": ["r²SCAN relaxation of the crystal, and its stresses in each functional, in our DFT code (9 atoms): 95 s on 16 vCPUs (AMD EPYC).", "r²SCAN relaxation in our DFT code, 10 runs (107 to 108 atoms): 14 to 277 s each on 16 vCPUs (AMD EPYC).", "r²SCAN single point, with a search for lower electronic states, in our DFT code, 56 runs (107 to 144 atoms): 21 to 36 s each on one H200.", "PBEsol single point, with a search for lower electronic states, in our DFT code, 54 runs (107 to 144 atoms): 15 to 29 s each on one H200.", "RPBE single point, with a search for lower electronic states, in our DFT code, 55 runs (107 to 144 atoms): 15 to 27 s each on one H200.", "r²SCAN vibrations in our DFT code, 11 runs (107 to 144 atoms): 23 to 3,051 s each on one H200.", "search for forms and paths on a learned potential, 3 runs (107 to 143 atoms): 6,484 to 11,112 s each on 16 vCPUs (AMD EPYC).", "r²SCAN single points on proposed structures in our DFT code, 9 runs (107 atoms): 285 to 392 s each on 16 vCPUs (AMD EPYC).", "r²SCAN climbing-image elastic band in our DFT code, 31 runs (107 to 134 atoms): 30 to 84 s each on one H200.", "r²SCAN relaxation in our DFT code, 27 runs (107 to 144 atoms): 9 to 18 s each on one H200.", "r²SCAN climbing-image elastic band in our DFT code, 13 runs (107 to 143 atoms): 33 to 54 s each on one H100.", "PBEsol single point, with a search for lower electronic states, in our DFT code, 25 runs (107 to 143 atoms): 16 to 34 s each on one H100.", "RPBE single point, with a search for lower electronic states, in our DFT code, 24 runs (107 to 143 atoms): 16 to 33 s each on one H100.", "r²SCAN vibrations, for some of the atoms, in our DFT code, 7 runs (107 atoms): 5,987 to 20,746 s each on 16 vCPUs (AMD EPYC, Intel Xeon).", "r²SCAN single points on proposed structures in our DFT code, 9 runs (134 atoms): 22 to 29 s each on one H200.", "r²SCAN vibrations, for some of the atoms, in our DFT code, 41 runs (134 to 143 atoms): 133 to 388 s each on one H100.", "search for forms and paths on a learned potential (134 atoms): 3,660 s on 32 vCPUs (AMD EPYC).", "r²SCAN single points on proposed structures in our DFT code, 10 runs (134 to 143 atoms): 18 to 22 s each on one H100.", "r²SCAN relaxation in our DFT code, 17 runs (134 to 143 atoms): 9 to 13 s each on one H100.", "r²SCAN vibrations in our DFT code (144 atoms): 28 s on one H100.", "r²SCAN single point, with a search for lower electronic states, in our DFT code, 23 runs (143 atoms): 29 to 50 s each on one H100."]}